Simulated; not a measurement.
{"subject": "Diffusion of O as an interstitial along the coincidence interface of C54 TiSi2(001) with Ru(0001)", "series": ["Interstitials diffusing along the coincidence interface of C54 TiSi2(001) with Ru(0001), in which the moving element changes", "Diffusion of O as an interstitial along interfaces of TiSi2 (C54), in which the liner or cap changes"], "method": "Plane-wave PAW r²SCAN, at a cutoff of 540 eV, with no spin–orbit coupling, zero-point energy, tunnelling or entropy. The periodic cell has 132 sites and one defect, 9.5 Å from its images. Its size is fixed, as are the atoms at its second interface, 14.9 Å away through the TiSi2 and 8.3 Å on the other side. The perfect crystal's cell has 96 sites, and meshes that are about as dense. A learned potential proposed the defect's forms and the hops between them, some of several atoms at once, from 4.5 Å into the TiSi2, where heights are negative, to 1.0 Å beyond the interface. The guest wasn't tried on the sites of the Ru or inside that, where it may lie lower. An optimiser of ours then relaxed on r²SCAN's forces the forms that might be lowest, and the forms and saddles of the lowest routes, aiming at 0.03 eV/Å, on 6 k-points and with a Gaussian smearing of 0.25 eV. Those runs had no spin. Hops in which atoms pass from site to site in a ring round the cell, or that take an antisite about half its width from the rest of the defect, were left out. Each relaxed hop was traced from end to end, in steps that move no atom by more than about 1 Å, so a short one may have no points but its ends and its top. No frequencies were calculated. Each energy is a single point on 31 k-points, with a search for lower electronic states, extrapolated from a smearing of 0.15 eV. There the program solves a few k-points and interpolates to the rest, and the search's trials take a coarser mesh. The other methods are such single points on r²SCAN's deciding structures, on 31 k-points, scaled to their own volume of TiSi2: PBEsol (510 eV, lengths × 0.996) and RPBE (510 eV, lengths × 1.0114). Lengths, charges and moments are r²SCAN's. A route is a chain of hops that carries O on without end, at least partly along the named direction, and its migration barrier is its highest point over that defect's lowest form. Each migration barrier counts from the lowest state in its own cell, so where the interface binds the mover it can have a higher one than the crystal and still carry more.", "known_errors": "In random cases without a gap, a second search, twice as hard and on another potential, changed the easiest direction's value by 0.03 eV on average (2% of the mean value), and by over 0.1 eV in 4 of 32, and the other direction's by 0.02 eV on average (1% of the mean value), and by over 0.1 eV in 3 of 32. In tests, mostly of metals' grain boundaries, a new search in a cell of about twice the area changed the easiest direction's value by 0.15 eV on average (8% of the mean value), and by over 0.1 eV in 7 of 12, and the other direction's by 0.13 eV on average (6% of the mean value), and by over 0.1 eV in 3 of 11. One ordered boundary or interface at 0 K isn't a real one, which is more disordered and has many routes.", "lab_check": "This sort missed its lab check, of activation energies along wires' interfaces. Differences between liners or caps were off by 0.39 eV, or 128% of their measured size. Real liners and caps are often amorphous, and ours are crystals.", "clean_interface": {"method": "r²SCAN", "surface_cells_of_wire_and_partner": [1, 3], "angle_between_their_shortest_lattice_vectors_deg": 29.9, "wire_strain_percent": 0, "partner_principal_strains_percent": [2.0, 1.4], "wire_thickness_A": 14.9, "partner_thickness_A": 8.4, "wire_atoms_in_a_full_layer": 12, "wire_atoms_added_at_the_interface": 0, "wires_outer_layers": [{"atoms": 12, "spacing_from_the_partners_first_layer_A": 1.99}], "pairs_across_the_interface": {"Si-Ru": {"shortest_A": 2.45, "within_3.08_A": {"pairs_per_nm2": 30.5, "mean_A": 2.51}}, "Ti-Ru": {"shortest_A": 2.61, "within_3.67_A": {"pairs_per_nm2": 15.3, "mean_A": 2.63}}}, "work_of_separation_J_m2": 4.92, "work_of_parting_one_layer_within_the_wire_J_m2": 3.43, "found_by": "learned potentials' searches over translations and the number of the wire's formula units, with the lowest forms relaxed in r²SCAN. The orientation and termination were chosen, and the interface was kept sharp."}, "in_the_perfect_crystal": [{"defect": "O as an interstitial", "searched": {"PET-MAD": {"starts": 45, "forms": 6, "paths": 210}, "r²SCAN": {"forms": 4, "paths": 4, "further_tops_looked_at": 14}}, "forms": [{"form": "A", "O": {"neighbours_A": {"Si": [1.75, 1.76], "Ti": [1.94]}, "next_atom_beyond_those_A": 2.35, "Voronoi_volume_A3": 9.5, "Bader_charge_e": -1.71}, "over_the_lowest_form_eV": {"r²SCAN": 0.0}}, {"form": "B", "O": {"neighbours_A": {"Si": [1.68, 1.68]}, "next_atom_beyond_those_A": 2.24, "Voronoi_volume_A3": 9.8, "Bader_charge_e": -1.77}, "over_the_lowest_form_eV": {"r²SCAN": 0.04}}, {"form": "C", "O": {"neighbours_A": {"Si": [1.77, 1.79], "Ti": [1.97, 2.0]}, "next_atom_beyond_those_A": 2.73, "Voronoi_volume_A3": 9.6, "Bader_charge_e": -1.69}, "over_the_lowest_form_eV": {"r²SCAN": 0.13}}, {"form": "D", "O": {"neighbours_A": {"Si": [1.65], "Ti": [1.86]}, "next_atom_beyond_those_A": 2.32, "Voronoi_volume_A3": 9.9, "Bader_charge_e": -1.52}, "over_the_lowest_form_eV": {"r²SCAN": 0.37}}], "main_hops": [{"hop": 1, "between_forms": ["C", "C"], "atoms_that_move_A": [["O", 1.17]], "O_at_the_top": {"neighbours_A": {"Si": [1.77, 1.79], "Ti": [1.97, 2.0]}, "next_atom_beyond_those_A": 2.73, "Voronoi_volume_A3": 9.6, "Bader_charge_e": -1.69}, "top": "Its higher end, as no barrier was found between the two.", "top_over_its_two_ends_eV": {"r²SCAN": [0.0, 0.0]}, "top_over_the_lowest_form_eV": {"r²SCAN": 0.13}}, {"hop": 2, "between_forms": ["C", "D"], "atoms_that_move_A": [["O", 0.96]], "O_at_the_top": {"neighbours_A": {"Si": [1.66], "Ti": [1.87, 2.08]}, "next_atom_beyond_those_A": 2.36, "Voronoi_volume_A3": 10.0, "Bader_charge_e": -1.52}, "top_over_its_two_ends_eV": {"r²SCAN": [0.33, 0.09]}, "top_over_the_lowest_form_eV": {"r²SCAN": 0.46}}], "lowest_route_in_any_direction": {"hops_in_a_repeat": 6, "repeat_A": 4.78, "highest_hop": 2, "migration_barrier_eV": {"r²SCAN": 0.46, "PBEsol": 0.36, "RPBE": 0.35}}}], "at_the_interface": [{"defect": "O as an interstitial", "searched": {"PET-MAD": {"starts": 103, "forms": 34, "paths": 678}, "r²SCAN": {"forms": 7, "paths": 9, "further_tops_looked_at": 21}}, "forms": [{"form": "A", "O": {"height_A": -2.06, "neighbours_A": {"Si": [1.78, 1.8], "Ti": [1.94, 2.08]}, "next_atom_beyond_those_A": 2.67, "Voronoi_volume_A3": 9.2, "Bader_charge_e": -1.69}, "over_the_lowest_form_eV": {"r²SCAN": 0.0}}, {"form": "B", "O": {"height_A": -2.08, "neighbours_A": {"Si": [1.68, 1.71]}, "next_atom_beyond_those_A": 2.17, "Voronoi_volume_A3": 9.8, "Bader_charge_e": -1.76}, "over_the_lowest_form_eV": {"r²SCAN": 0.14}}, {"form": "C", "O": {"height_A": -2.82, "neighbours_A": {"Si": [1.78, 1.82], "Ti": [1.97, 1.98]}, "next_atom_beyond_those_A": 2.75, "Voronoi_volume_A3": 9.8, "Bader_charge_e": -1.68}, "over_the_lowest_form_eV": {"r²SCAN": 0.43}}, {"form": "D", "O": {"height_A": -2.05, "neighbours_A": {"Si": [1.8, 1.86], "Ti": [1.95, 1.97]}, "next_atom_beyond_those_A": 2.71, "Voronoi_volume_A3": 9.2, "Bader_charge_e": -1.66}, "over_the_lowest_form_eV": {"r²SCAN": 0.46}}], "main_hops": [{"hop": 1, "between_forms": ["A", "B"], "atoms_that_move_A": [["O", 1.5]], "O_at_the_top": {"height_A": -1.86, "neighbours_A": {"Si": [1.73, 1.88, 2.14], "Ti": [1.94]}, "next_atom_beyond_those_A": 2.72, "Voronoi_volume_A3": 9.7, "Bader_charge_e": -1.68}, "top_over_its_two_ends_eV": {"r²SCAN": [0.46, 0.32]}, "top_over_the_lowest_form_eV": {"r²SCAN": 0.46}}, {"hop": 2, "between_forms": ["D", "B"], "atoms_that_move_A": [["O", 1.77]], "O_at_the_top": {"height_A": -2.05, "neighbours_A": {"Si": [1.8, 1.86], "Ti": [1.95, 1.97]}, "next_atom_beyond_those_A": 2.71, "Voronoi_volume_A3": 9.2, "Bader_charge_e": -1.66}, "top": "Its higher end, as no barrier was found between the two.", "top_over_its_two_ends_eV": {"r²SCAN": [0.0, 0.32]}, "top_over_the_lowest_form_eV": {"r²SCAN": 0.46}}, {"hop": 3, "between_forms": ["C", "D"], "atoms_that_move_A": [["O", 1.29]], "O_at_the_top": {"height_A": -2.72, "neighbours_A": {"Si": [1.67, 2.19], "Ti": [1.91, 1.96]}, "next_atom_beyond_those_A": 2.87, "Voronoi_volume_A3": 10.1, "Bader_charge_e": -1.56}, "top_over_its_two_ends_eV": {"r²SCAN": [0.12, 0.08]}, "top_over_the_lowest_form_eV": {"r²SCAN": 0.54}}, {"hop": 4, "between_forms": ["A", "C"], "atoms_that_move_A": [["O", 1.99]], "O_at_the_top": {"height_A": -2.68, "neighbours_A": {"Si": [1.69, 2.03], "Ti": [1.93, 2.04]}, "next_atom_beyond_those_A": 2.87, "Voronoi_volume_A3": 10.1, "Bader_charge_e": -1.62}, "top_over_its_two_ends_eV": {"r²SCAN": [0.56, 0.14]}, "top_over_the_lowest_form_eV": {"r²SCAN": 0.56}}], "lowest_route_along_[110]": {"hops_in_a_repeat": 4, "repeat_A": {"[110]": 2.4, "the normal to [110]": 4.13}, "highest_hop": 4, "migration_barrier_eV": {"r²SCAN": 0.56, "PBEsol": 0.62, "RPBE": 0.53}}, "lowest_route_along_the_normal_to_[110]": {"hops_in_a_repeat": 4, "repeat_A": {"[110]": 2.4, "the normal to [110]": 4.13}, "highest_hop": 4, "migration_barrier_eV": {"r²SCAN": 0.56, "PBEsol": 0.62, "RPBE": 0.53}}}], "result": {"in the perfect crystal": {"migration_barrier_eV": {"r²SCAN": 0.46, "PBEsol": 0.36, "RPBE": 0.35}}, "along [110]": {"migration_barrier_eV": {"r²SCAN": 0.56, "PBEsol": 0.62, "RPBE": 0.53}}, "along the normal to [110]": {"migration_barrier_eV": {"r²SCAN": 0.56, "PBEsol": 0.62, "RPBE": 0.53}}, "segregation_energy_eV_negative_if_bound": {"r²SCAN": -0.56, "PBEsol": -0.58, "RPBE": -0.56}, "easiest_top_over_the_lowest_state_in_the_perfect_crystal_eV": {"r²SCAN": 0.0, "PBEsol": 0.04, "RPBE": -0.03}, "easiest_direction_less_the_perfect_crystal_eV": {"r²SCAN": 0.1, "PBEsol": 0.26, "RPBE": 0.18}, "agreement": "The methods agree on the sign. In r²SCAN, PBEsol and RPBE the migration barrier is higher along the interface. They span 0.16 eV, or 62% of the largest.", "with_the_segregation_energy_counted": {"about": "That difference plus the segregation energy is the change in the activation energy of the flux that this defect carries, while it's dilute and in equilibrium with the perfect crystal. A strongly bound one soon fills its sites, and then gains less. Another defect may carry more.", "easiest_direction_less_the_perfect_crystal_eV": {"r²SCAN": -0.46, "PBEsol": -0.32, "RPBE": -0.38}, "agreement": "The methods agree on the sign. In r²SCAN, PBEsol and RPBE that flux has a lower activation energy along the interface. They span 0.14 eV, or 30% of the largest."}, "log10_rates": {"about": "The common logarithm of (kT/h) exp(−E/kT), per second, with that migration barrier as E. The prefactor is assumed, and entropies and correlation are left out, so it may be off by a few powers of ten. It's for a defect that is already there.", "at_100_C": {"easiest direction": {"r²SCAN": 5.3, "PBEsol": 4.5, "RPBE": 5.7, "spread": 1.2}, "perfect crystal": {"r²SCAN": 6.7, "PBEsol": 8.0, "RPBE": 8.2, "spread": 1.5}}, "at_400_C": {"easiest direction": {"r²SCAN": 9.0, "PBEsol": 8.5, "RPBE": 9.2, "spread": 0.7}, "perfect crystal": {"r²SCAN": 9.7, "PBEsol": 10.5, "RPBE": 10.5, "spread": 0.8}}}}, "structures": {"of": "O as an interstitial, at the interface, relaxed in r²SCAN", "cell_A": [[9.5153, 0.0, 0.0], [4.7153, 8.2648, 0.0], [-1.969, -2.0813, 23.2306]], "interface_at_z_A": 11.62, "symbols": "Ti Si Si Ti Si Si Ru Ru Ru Ru Ru Ru Ti Si Si Ti Si Si Ru Ru Ru Ru Ru Ru Ti Si Si Ti Si Si Ti Si Si Ti Si Si Ti Si Si Ti Si Si Ti Si Si Ti Si Si Ti Si Si Ti Si Si Ti Si Si Ti Si Si Ru Ru Ru Ru Ru Ru Ru Ru Ru Ru Ru Ru Ru Ru Ru Ru Ru Ru Ti Si Si Ti Si Si Ti Si Si Ti Si Si Ti Si Si Ti Si Si Ti Si Si Ti Si Si Ti Si Si Ti Si Si Ti Si Si Ti Si Si Ru Ru Ru Ru Ru Ru Ru Ru Ru Ru Ru Ru Ru Ru Ru Ru Ru Ru O", "lowest_form_A": [[4.13, 1.4, 21.06], [4.1, -1.3, 20.88], [6.51, -0.01, 20.89], [1.77, -2.74, 21.06], [-0.66, -1.3, 20.88], [1.76, -0.01, 20.89], [0.09, -2.74, 18.99], [4.83, 0.02, 18.95], [4.85, -2.74, 18.99], [2.44, -1.38, 18.91], [2.47, -4.11, 18.95], [7.2, -1.38, 18.91], [11.24, 5.53, 21.06], [11.22, 2.83, 20.88], [13.63, 4.13, 20.89], [8.88, 1.4, 21.06], [6.46, 2.83, 20.88], [8.87, 4.13, 20.89], [7.21, 1.39, 18.99], [11.94, 4.15, 18.95], [11.97, 1.39, 18.99], [9.56, 2.75, 18.91], [9.59, 0.02, 18.95], [14.32, 2.75, 18.91], [3.0, -0.59, 23.1], [5.34, -1.97, 23.14], [5.42, 0.79, 23.12], [0.64, -4.72, 23.1], [0.58, -1.97, 23.14], [3.07, -3.34, 23.13], [7.36, 1.49, 2.02], [7.41, -1.25, 2.02], [2.59, -4.04, 2.02], [5.01, -2.64, 2.03], [2.66, -1.25, 2.02], [4.95, 0.09, 2.02], [6.18, -0.59, 4.16], [6.14, 2.15, 4.14], [1.47, -3.31, 4.14], [1.42, -0.58, 4.15], [3.78, -1.97, 4.16], [3.83, 0.8, 4.16], [8.55, -0.58, 6.25], [6.21, 0.83, 6.28], [1.39, -1.99, 6.3], [3.8, -0.58, 6.29], [3.87, -3.32, 6.27], [6.16, -1.99, 6.3], [4.97, 1.47, 8.47], [7.34, 0.05, 8.4], [0.22, -1.16, 8.39], [2.66, -2.63, 8.43], [2.55, 0.05, 8.42], [5.04, -1.23, 8.44], [-0.01, -2.54, 10.55], [7.17, -1.32, 10.67], [2.54, -4.14, 10.71], [4.8, -2.7, 10.47], [2.53, -1.3, 10.72], [4.85, 0.04, 10.68], [-0.73, -1.33, 12.6], [3.99, 1.34, 12.71], [4.06, -1.38, 12.64], [1.65, 0.03, 12.6], [1.68, -2.75, 12.62], [6.41, 0.02, 12.59], [0.08, -2.75, 14.7], [4.84, 0.0, 14.77], [4.84, -2.75, 14.75], [2.45, -1.37, 14.75], [2.47, -4.12, 14.75], [7.2, -1.37, 14.75], [-0.71, -1.38, 16.81], [4.02, 1.38, 16.84], [4.04, -1.37, 16.82], [1.66, 0.0, 16.82], [1.66, -2.75, 16.84], [6.42, 0.01, 16.82], [10.12, 3.54, 23.1], [12.45, 2.16, 23.14], [12.54, 4.92, 23.12], [7.76, -0.59, 23.1], [7.69, 2.16, 23.14], [10.18, 0.79, 23.13], [14.48, 5.62, 2.02], [14.53, 2.88, 2.02], [9.71, 0.09, 2.01], [12.12, 1.49, 2.03], [9.78, 2.88, 2.02], [12.07, 4.23, 2.02], [13.3, 3.55, 4.15], [13.25, 6.3, 4.12], [8.58, 0.81, 4.13], [8.54, 3.55, 4.15], [10.9, 2.16, 4.15], [10.94, 4.94, 4.16], [15.69, 3.54, 6.25], [13.34, 5.0, 6.24], [8.56, 2.12, 6.24], [10.94, 3.55, 6.28], [10.98, 0.82, 6.28], [13.27, 2.14, 6.29], [12.13, 5.6, 8.45], [14.32, 4.04, 8.33], [7.45, 2.77, 8.32], [9.74, 1.46, 8.44], [9.7, 4.17, 8.4], [12.1, 2.88, 8.45], [7.26, 1.48, 10.48], [14.36, 2.54, 10.8], [9.62, 0.16, 10.68], [11.98, 1.46, 10.52], [9.65, 2.79, 10.68], [11.94, 4.23, 10.67], [6.41, 2.76, 12.61], [11.11, 5.52, 12.65], [11.16, 2.76, 12.62], [8.8, 4.15, 12.64], [8.76, 1.39, 12.65], [13.54, 4.12, 12.51], [7.19, 1.38, 14.74], [11.95, 4.15, 14.75], [11.93, 1.39, 14.75], [9.57, 2.76, 14.76], [9.59, 0.01, 14.76], [14.32, 2.77, 14.75], [6.4, 2.76, 16.82], [11.14, 5.51, 16.84], [11.16, 2.77, 16.82], [8.77, 4.14, 16.82], [8.78, 1.38, 16.84], [13.54, 4.15, 16.81], [1.24, -3.64, 9.56]], "top_of_the_easiest_route_A": [[4.13, 1.4, 21.06], [4.1, -1.3, 20.88], [6.51, -0.01, 20.89], [1.77, -2.74, 21.06], [-0.66, -1.3, 20.88], [1.76, -0.01, 20.89], [0.09, -2.74, 18.99], [4.83, 0.02, 18.95], [4.85, -2.74, 18.99], [2.44, -1.38, 18.91], [2.47, -4.11, 18.95], [7.2, -1.38, 18.91], [11.24, 5.53, 21.06], [11.22, 2.83, 20.88], [13.63, 4.13, 20.89], [8.88, 1.4, 21.06], [6.46, 2.83, 20.88], [8.87, 4.13, 20.89], [7.21, 1.39, 18.99], [11.94, 4.15, 18.95], [11.97, 1.39, 18.99], [9.56, 2.75, 18.91], [9.59, 0.02, 18.95], [14.32, 2.75, 18.91], [3.0, -0.59, 23.09], [5.33, -1.97, 23.13], [5.42, 0.79, 23.12], [0.64, -4.72, 23.09], [0.57, -1.97, 23.14], [3.06, -3.34, 23.12], [7.36, 1.48, 2.02], [7.4, -1.24, 2.01], [2.58, -4.04, 2.01], [5.0, -2.64, 2.03], [2.65, -1.25, 2.02], [4.94, 0.09, 2.01], [6.17, -0.59, 4.15], [6.13, 2.13, 4.12], [1.44, -3.31, 4.12], [1.42, -0.57, 4.15], [3.77, -1.97, 4.15], [3.82, 0.8, 4.14], [8.55, -0.6, 6.3], [6.2, 0.83, 6.27], [1.41, -1.98, 6.24], [3.78, -0.57, 6.28], [3.85, -3.31, 6.27], [6.12, -1.98, 6.28], [4.96, 1.49, 8.46], [7.3, 0.08, 8.4], [0.23, -1.11, 8.45], [2.65, -2.64, 8.44], [2.51, 0.05, 8.42], [5.01, -1.21, 8.42], [0.09, -2.6, 10.71], [7.27, -1.31, 10.66], [2.66, -4.08, 10.75], [4.92, -2.64, 10.48], [2.58, -1.3, 10.7], [4.87, 0.09, 10.68], [-0.74, -1.33, 12.65], [4.0, 1.36, 12.68], [4.06, -1.38, 12.63], [1.65, 0.01, 12.58], [1.7, -2.76, 12.63], [6.43, 0.01, 12.58], [0.08, -2.75, 14.72], [4.84, 0.01, 14.77], [4.84, -2.74, 14.75], [2.45, -1.37, 14.75], [2.47, -4.12, 14.76], [7.2, -1.38, 14.76], [-0.72, -1.37, 16.81], [4.02, 1.38, 16.84], [4.04, -1.37, 16.82], [1.66, 0.01, 16.82], [1.66, -2.75, 16.84], [6.42, 0.01, 16.82], [10.11, 3.54, 23.09], [12.45, 2.15, 23.13], [12.54, 4.92, 23.12], [7.75, -0.59, 23.1], [7.69, 2.16, 23.14], [10.18, 0.79, 23.13], [14.46, 5.62, 2.01], [14.53, 2.88, 2.01], [9.7, 0.09, 2.01], [12.11, 1.49, 2.03], [9.77, 2.89, 2.02], [12.05, 4.23, 2.01], [13.28, 3.55, 4.13], [13.24, 6.32, 4.12], [8.58, 0.81, 4.15], [8.52, 3.55, 4.15], [10.88, 2.16, 4.15], [10.93, 4.95, 4.15], [15.68, 3.52, 6.18], [13.29, 5.0, 6.22], [8.5, 2.14, 6.27], [10.9, 3.55, 6.27], [10.95, 0.83, 6.29], [13.24, 2.12, 6.26], [12.03, 5.62, 8.43], [14.2, 3.94, 8.14], [7.36, 2.9, 8.37], [9.7, 1.53, 8.45], [9.66, 4.2, 8.4], [12.06, 2.9, 8.46], [7.26, 1.5, 10.49], [14.38, 2.64, 10.76], [9.62, 0.13, 10.68], [11.99, 1.48, 10.52], [9.65, 2.8, 10.7], [11.96, 4.24, 10.67], [6.42, 2.74, 12.62], [11.13, 5.51, 12.66], [11.17, 2.76, 12.62], [8.82, 4.15, 12.64], [8.77, 1.38, 12.67], [13.53, 4.12, 12.55], [7.19, 1.38, 14.74], [11.95, 4.14, 14.76], [11.94, 1.38, 14.74], [9.57, 2.75, 14.77], [9.59, 0.02, 14.76], [14.33, 2.76, 14.75], [6.4, 2.76, 16.82], [11.14, 5.51, 16.85], [11.16, 2.76, 16.82], [8.78, 4.14, 16.82], [8.78, 1.38, 16.85], [13.54, 4.14, 16.81], [0.71, -3.03, 8.94]]}, "run_times": ["search for forms and paths on the learned potential PET-MAD (133 atoms): 4,208 s on 16 vCPUs (Intel Xeon).", "r²SCAN relaxations of forms, paths and saddles in the DFT code, 42 runs (97 to 133 atoms): 82 to 3,361 s each on 8 vCPUs (AMD EPYC, AMD EPYC 9755, Intel Xeon).", "search for forms and paths on the learned potential PET-MAD, 19 runs (97 to 133 atoms): 2 to 2,606 s each on 8 vCPUs (AMD EPYC, Intel Xeon).", "r²SCAN single point, with a search for lower electronic states, in the DFT code, 8 runs (132 to 133 atoms): 42 to 53 s each on one H100.", "PBEsol stresses of the perfect crystal, for its lattice, in the DFT code (6 atoms): 76 s on 16 vCPUs (AMD EPYC).", "PBEsol single point, with a search for lower electronic states, in the DFT code, 4 runs (132 to 133 atoms): 24 to 33 s each on one H100.", "RPBE stresses of the perfect crystal, for its lattice, in the DFT code (6 atoms): 59 s on 16 vCPUs (AMD EPYC).", "RPBE single point, with a search for lower electronic states, in the DFT code, 4 runs (132 to 133 atoms): 20 to 31 s each on one H100.", "r²SCAN single point, with a search for lower electronic states, in the DFT code, 6 runs (96 to 97 atoms): 413 to 865 s each on 8 vCPUs (AMD EPYC, Intel Xeon).", "PBEsol single point, with a search for lower electronic states, in the DFT code, 4 runs (96 to 97 atoms): 175 to 594 s each on 8 vCPUs (AMD EPYC, Intel Xeon).", "RPBE single point, with a search for lower electronic states, in the DFT code, 4 runs (96 to 97 atoms): 171 to 741 s each on 8 vCPUs (AMD EPYC, Intel Xeon)."]}